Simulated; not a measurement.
{"formula": "Ca3GaP3", "space_group": "Cmce", "property": "effective masses", "method": {"name": "r²SCAN without spin–orbit coupling or phonons, as the bare bands' conductivity masses, averaged over each edge's carriers at 300 K", "program": "The DFT code and BoltzTraP2 26.3.1", "known_error": "In our tests against HSE06 with spin–orbit coupling, r²SCAN's mean masses were 8% off for the electrons of 12 semiconductors and 13% off for the holes of nine, which were mostly too light."}, "notes": ["A carrier's mass is the harmonic mean over directions.", "The distance to the next band is the least at one k-point, among the states within 0.1 eV of the edge."], "caution": "The crystal's structure or ground state is in some doubt; see the notes after the results.", "structure": {"cell": {"a": 18.011, "b": 6.143, "c": 11.799}, "sites": [["Ca", "8f", 0, 0.1787, 0.1479], ["Ca", "16g", 0.178, 0.189, 0.8689], ["Ga", "8d", 0.412, 0, 0], ["P", "8f", 0, 0.2123, 0.3931], ["P", "16g", 0.1608, 0.2172, 0.6227]], "relaxed_in": "r²SCAN", "starting_structure": "a guess, made by putting other elements into another crystal's structure, and relaxing or resizing it with learned potentials"}, "values": {"electron_mass_mₑ": 0.54, "electron_masses_by_direction_mₑ": {"along c": 0.46, "along b": 0.46, "along a": 0.79}, "electron_density_of_states_mass_mₑ": 0.53, "effective_density_of_conduction_states_at_300_K_per_cm3": 9.7e+18, "conduction_bottom_at": "Γ", "distance_to_the_next_conduction_band_eV": 0.41, "hole_mass_mₑ": 0.79, "hole_masses_by_direction_mₑ": {"along c": 0.48, "along b": 1.1, "along a": 1.2}, "hole_density_of_states_mass_mₑ": 0.87, "effective_density_of_valence_states_at_300_K_per_cm3": 2e+19, "valence_top_at": "Γ", "distance_to_the_next_valence_band_eV": 0.01}, "ground_state": {"method": "r²SCAN", "program": "dft", "energy_above_hull_meV_per_atom": 16, "magnetic_order": "none"}, "notes_on_the_results": {"notes": ["The remaining notes are on the crystal's structure and ground state.", "The crystal lies 16 meV per atom above another structure of this formula, one built by analogy with a form of Ca₃InP₃, in space group Pnma.", "At its size, the gap in r²SCAN is typically 20 to 40% too narrow, by our tests, and can be under half the real one."]}, "run_times": {"this_property": ["r²SCAN single point with band energies, 6 runs (28 atoms, 45 k-points): from 19 s (bands at 28 k-points) to 61 s (bands at 320 k-points) on 16 vCPUs (AMD EPYC), summing to 3.6 min.", "BoltzTraP2, band interpolation and Boltzmann transport (28 atoms, 7 bands, 301 irreducible k-points): 7 s on 4 vCPUs (Intel Xeon).", "Together these used 59 vCPU-minutes."]}}